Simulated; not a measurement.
{"series": "Adsorption of the C2 hydrocarbons on Si₀.₅Ge₀.₅(100)-(2×1), with one H on each dimer atom", "what_changes": "the order of the C–C bond", "about": "These values are gathered from the members' own records, and the series may have further members that aren't given here. A pair of members is compared in the methods that have both. The methods disagree on it if two put it in opposite orders, each by more than any stated margin, and it's otherwise too close to tell if one is within that margin. Signs are counted likewise. A percentage is null where the mean size is within the margin. Agreement between methods doesn't show that they're right.", "quantities": [{"quantity": "adsorption energy, in eV", "methods_and_checks": ["Plane-wave PAW DFT, with one adsorbate in a periodic slab's cell. A learned potential proposed the poses, r²SCAN+rVV10 relaxed the best, and the other functionals took its lowest structure, which they relaxed again on metals and left as it was elsewhere, so another form may be lower in them. Each value is for the lowest structure found in which the adsorbate stays whole, counted from the clean slab and the free adsorbate, and is negative for binding. A member that reacted in every start, or in effect in its lowest structure, is missing. Reactions weren't searched for and no barrier was calculated, so a member with no remark on a lower product may be only metastable too. Members can also differ in their cell, as each one's coverage shows, and unlike surfaces in their slab's thickness and in how fully they're ended."], "members": [{"member": "C2H6", "note": "0.8 per nm²; no bond to the surface; its class is unchecked against measurements", "r²SCAN+rVV10": -0.2, "rev-vdW-DF2": -0.19, "RPBE-D3": -0.2, "HSE06-D3": -0.25, "ωB97M-V": -0.25}, {"member": "C2H4", "note": "0.8 per nm²; no bond to the surface; the search also met a lower product of a reaction, at -1.64 eV in r²SCAN+rVV10; its class is unchecked against measurements", "r²SCAN+rVV10": -0.17, "rev-vdW-DF2": -0.16, "RPBE-D3": -0.19, "HSE06-D3": -0.23, "ωB97M-V": -0.2}, {"member": "C2H2", "note": "0.8 per nm²; no bond to the surface; the search also met a lower product of a reaction, at -1.93 eV in r²SCAN+rVV10; its class is unchecked against measurements", "r²SCAN+rVV10": -0.14, "rev-vdW-DF2": -0.14, "RPBE-D3": -0.15, "HSE06-D3": -0.21, "ωB97M-V": -0.18}], "agreement": {"margin": 0.05, "all methods": {"on_each_member's_sign": {"agree": 3, "disagree": 0}, "on_each_pair's_order": {"agree": 0, "disagree": 0, "too_close_to_tell": 3}}, "rev-vdW-DF2 against r²SCAN+rVV10": {"on_each_member's_sign": {"agree": 3, "disagree": 0}, "on_each_pair's_order": {"agree": 0, "disagree": 0, "too_close_to_tell": 3}, "mean_difference": 0.00667, "mean_absolute_difference_as_percent_of_the_mean_size": 3.9, "mean_absolute_difference_in_changes_between_members_as_percent_of_their_mean_size": null}, "RPBE-D3 against r²SCAN+rVV10": {"on_each_member's_sign": {"agree": 3, "disagree": 0}, "on_each_pair's_order": {"agree": 0, "disagree": 0, "too_close_to_tell": 3}, "mean_difference": -0.01, "mean_absolute_difference_as_percent_of_the_mean_size": 5.9, "mean_absolute_difference_in_changes_between_members_as_percent_of_their_mean_size": null}, "HSE06-D3 against r²SCAN+rVV10": {"on_each_member's_sign": {"agree": 3, "disagree": 0}, "on_each_pair's_order": {"agree": 0, "disagree": 0, "too_close_to_tell": 3}, "mean_difference": -0.06, "mean_absolute_difference_as_percent_of_the_mean_size": 35.3, "mean_absolute_difference_in_changes_between_members_as_percent_of_their_mean_size": null}, "ωB97M-V against r²SCAN+rVV10": {"on_each_member's_sign": {"agree": 3, "disagree": 0}, "on_each_pair's_order": {"agree": 1, "disagree": 0, "too_close_to_tell": 2}, "mean_difference": -0.04, "mean_absolute_difference_as_percent_of_the_mean_size": 23.5, "mean_absolute_difference_in_changes_between_members_as_percent_of_their_mean_size": null}}}]}